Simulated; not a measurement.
{"material": "F-43m SiC(110) on F-43m BAs(110)", "family": "junctions of semiconductors and insulators", "design": {"substrate": "BAs", "film": "SiC", "fit": 1}, "method": "One abrupt interface between two stoichiometric slabs in vacuum, at 0 K, with the film strained to the substrate. Indices are on the axes of each space group's standard setting. Each crystal was relaxed beforehand in r²SCAN+rVV10 in VASP. The learned potential PET-MAD ranked its faces and endings, and with D3 chose the arrangement, and but for magnetic metals and some other magnets set the film's thinning and inner displacements and each slab's far face, which DFT holds as they are. r²SCAN+rVV10 in our DFT code (PAW, 480 eV, dipole correction) relaxed up to 6 Å on each side of the interface, and the same atoms of each slab alone, for up to three pairs of endings. The values are those of the pair with the highest work of separation less the cost of its two cuts, which is the potential's less what the bare slabs gain in DFT. Band edges are those of the unstrained bulk crystals in HSE06, plus any spin–orbit shift from r²SCAN in VASP, lined up by the atoms' potentials in each slab's middle, and followed to the interface along any field there.", "check_against_measurements": {"summary": "The valence offsets were compared with published measurements on 103 pairs, whatever face was measured, and the conduction offsets on 40, many of them derived from measured gaps. They were 0.91 and 0.93 eV off (root mean square). Half of the valence offsets were within 0.38 eV, but 19 missed by over 1 eV, and the worst by 3.9 eV. Sorted afterwards, those with a face that is said to be made neutral by a partly filled plane, or with a warning of a field, did no better than predicting no change, and those with a gap of over 6 eV were about 1.2 eV off. The work and the dipole are unchecked. About a fifth of the library was added after this comparison: most of its magnets, ordered alloys and semimetals, every crystal of over 24 atoms, and those with Pr, Nd or a noble gas.", "properties": {"valence offset": {"bar": "missed, with a mean error in a change of 0.92 eV, against a bar of 0.35 and 1.76 for predicting no change", "least_change_taken_as_resolved": "0.95 eV"}, "conduction offset": {"bar": "missed, with a mean error in a change of 0.70 eV, against a bar of 0.35 and 1.42 for predicting no change", "least_change_taken_as_resolved": "0.95 eV"}}}, "known_limit": "Our DFT code often warns that a k-mesh, which is shifted off Γ, lacks the crystal's symmetry. For 107 bulk crystals with that warning, the HSE06 gaps were within 0.1 eV of VASP's. Its effect on the slabs is untested.", "warnings": ["Nothing tests how far the two crystals would react in time, or whether this interface could be grown. Other faces, endings or oxygen contents can give very different values."], "caution": "Some of these results are doubtful; see the notes after them.", "substrate": {"formula": "BAs", "space_group": "F-43m", "lattice_lengths_A": [4.78, 4.78, 4.78], "face": "(110)", "cells_in_the_ending": 1, "outer_planes_before_relaxing": "BAs, BAs at 1.7 Å", "on_the_relaxed_bare_face": "each element's outermost atom lies at a depth of 0.0 Å for As and 0.5 Å for B", "hse06_gap_eV": 1.75, "r2scan_rvv10_gap_without_spin_orbit_coupling_eV": 1.34, "spin_orbit_coupling_included": true, "bare_ionisation_energy_eV": 5.45, "bare_electron_affinity_eV": 3.69}, "film": {"formula": "SiC", "space_group": "F-43m", "lattice_lengths_A": [4.35, 4.35, 4.35], "face": "(110)", "cells_in_the_ending": 1, "outer_planes_before_relaxing": "SiC, SiC at 1.5 Å", "on_the_relaxed_bare_face": "each element's outermost atom lies at a depth of 0.0 Å for C and 0.3 Å for Si", "note": "The lattice lengths are the unstrained crystal's, and the bare levels the strained film's.", "hse06_gap_eV": 2.22, "r2scan_rvv10_gap_without_spin_orbit_coupling_eV": 1.68, "spin_orbit_coupling_included": false, "bare_ionisation_energy_eV": 6.35, "bare_electron_affinity_eV": 4.12}, "fit": "4 cells of SiC(110) on 3 of BAs(110), with [1-10] along [1-1-2], in 48.5 Å² and 180 atoms; the film is strained by −4.8% and −4.8% in the plane and +1.8% along its normal", "values": {"valence_offset_eV": -0.89, "conduction_offset_eV": -0.42, "work_of_separation_J_per_m2": 2.41, "shortest_distance_across_A": 1.55, "interface_dipole_eV": 0.01, "alignment": "staggered (type II), with the lower conduction edge in SiC and the higher valence edge in BAs"}, "standard_errors": {}, "definitions": {"valence_offset_eV": "The film's valence edge less the substrate's.", "conduction_offset_eV": "The film's conduction edge less the substrate's.", "work_of_separation_J_per_m2": "The energy to part the interface into two relaxed slabs, with the film still strained.", "shortest_distance_across_A": "The shortest distance between an atom of the substrate and one of the film.", "interface_dipole_eV": "How far joining raises the film's levels against the substrate's, from where a common vacuum level puts them."}, "search": ["the learned potential PET-MAD, with D3's dispersion, relaxed 32 placings, and has a work of separation of 2.73 J/m² for this one", "BAs ends, before relaxing and in one cell of its face, in BAs, BAs at 1.7 Å", "SiC ends, before relaxing and in one cell of its face, in SiC, SiC at 1.5 Å"], "other_endings": [], "bonding": "shortest distance across 1.55 Å (C–B, the film's atom first); contacts within 1.17 times their covalent radii and 0.7 Å of both atoms' shortest: C–B 4.1 per nm² at 1.55–1.69 Å, C–As 4.1 per nm² at 1.96–1.98 Å, Si–B 4.1 per nm² at 2.00–2.22 Å, Si–As 6.2 per nm² at 2.27–2.60 Å", "structure": {"cell_A": [[3.38, 4.78, 0.0], [-6.761, 4.78, 0.0], [0.0, 0.0, 56.0]], "symbols": "B As B As B As B As B As B As B As B As B As B As B As B As B As B As B As B As B As B As B As B As B As B As B As B As B As B As B As B As B As B As B As B As B As B As B As B As B As B As B As B As B As B As Si C Si C Si C Si C Si C Si C Si C Si C Si C Si C Si C Si C Si C Si C Si C Si C Si C Si C Si C Si C Si C Si C Si C Si C Si C Si C Si C Si C Si C Si C Si C Si C Si C Si C Si C Si C Si C Si C Si C Si C Si C Si C Si C Si C Si C Si C Si C Si C", "substrate_atoms": 84, "positions_from_the_learned_potential_A": [[-1.69, 6.9, 7.99], [-3.38, 5.9, 7.46], [-3.38, 9.56, 9.29], [-5.07, 3.61, 9.31], [-1.69, 7.16, 11.01], [-3.38, 5.97, 10.99], [-3.38, 4.78, 12.68], [-1.69, 8.37, 12.68], [-1.69, 7.17, 14.37], [-3.38, 5.98, 14.37], [-3.38, 4.78, 16.06], [-5.07, 3.59, 16.06], [-1.69, 7.17, 17.75], [-3.38, 5.98, 17.75], [-3.38, 9.56, 19.44], [-5.07, 3.59, 19.44], [-1.69, 7.17, 21.13], [-3.38, 5.98, 21.13], [-3.38, 4.78, 22.82], [-5.07, 3.59, 22.82], [-1.69, 7.17, 24.52], [-3.38, 5.98, 24.52], [-3.36, 4.82, 26.26], [-5.05, 3.62, 26.24], [-1.64, 7.24, 27.94], [-3.34, 6.06, 28.0], [-3.03, 4.97, 29.75], [-4.84, 3.52, 29.9], [-5.07, 6.9, 7.99], [-0.0, 1.12, 7.46], [-0.0, 4.78, 9.29], [1.69, 3.61, 9.31], [-5.07, 7.16, 11.01], [0.0, 1.19, 10.99], [0.0, 0.0, 12.68], [1.69, 3.59, 12.68], [1.69, 2.39, 14.37], [0.0, 1.2, 14.37], [0.0, 0.0, 16.06], [1.69, 3.59, 16.06], [-5.07, 7.17, 17.75], [0.0, 1.2, 17.75], [-0.0, 4.78, 19.44], [1.69, 3.59, 19.44], [1.69, 2.39, 21.13], [0.0, 1.2, 21.13], [0.0, 0.0, 22.82], [1.69, 3.59, 22.82], [-5.07, 7.17, 24.52], [-0.0, 1.2, 24.52], [-3.39, 9.51, 26.21], [1.67, 3.56, 26.19], [-5.1, 7.1, 27.86], [-0.03, 1.12, 27.9], [2.79, 5.01, 29.68], [1.45, 3.56, 29.4], [-1.69, 2.12, 7.99], [-0.0, 5.9, 7.46], [-3.38, 4.78, 9.29], [-1.69, 3.61, 9.31], [-1.69, 2.38, 11.01], [0.0, 5.97, 10.99], [0.0, 4.78, 12.68], [-1.69, 3.59, 12.68], [-1.69, 2.39, 14.37], [0.0, 5.98, 14.37], [0.0, 4.78, 16.06], [-1.69, 3.59, 16.06], [-1.69, 2.39, 17.75], [0.0, 5.98, 17.75], [-3.38, 4.78, 19.44], [-1.69, 3.59, 19.44], [-1.69, 2.39, 21.13], [0.0, 5.98, 21.13], [0.0, 4.78, 22.82], [-1.69, 3.59, 22.82], [-1.69, 2.39, 24.52], [-0.0, 5.98, 24.52], [-0.02, 4.77, 26.16], [-1.69, 3.6, 26.13], [-1.69, 2.32, 27.69], [-0.01, 6.01, 27.79], [-0.07, 4.81, 29.41], [-1.62, 3.54, 29.21], [-1.36, 1.01, 48.27], [0.46, 5.11, 48.54], [-0.34, 5.67, 46.96], [-0.36, 0.31, 46.9], [-1.19, 0.89, 45.33], [0.47, 5.1, 45.35], [-0.34, 5.67, 43.78], [-0.37, 0.31, 43.78], [-1.19, 0.89, 42.22], [0.47, 5.1, 42.22], [-0.34, 5.67, 40.65], [-0.37, 0.31, 40.65], [-1.19, 0.89, 39.09], [0.47, 5.1, 39.09], [-0.34, 5.67, 37.52], [-0.37, 0.31, 37.52], [-1.2, 0.89, 35.96], [0.47, 5.09, 35.95], [-0.33, 5.65, 34.37], [-0.41, 0.33, 34.37], [-1.22, 0.9, 32.77], [0.44, 5.08, 32.73], [-0.5, 5.62, 31.17], [-0.32, 0.39, 31.2], [-4.74, 3.4, 48.27], [-2.92, 7.5, 48.54], [-3.72, 8.06, 46.96], [-3.74, 2.7, 46.9], [-4.57, 3.28, 45.33], [-2.91, 7.49, 45.35], [-3.72, 8.06, 43.78], [-3.75, 2.7, 43.78], [-4.57, 3.28, 42.22], [-2.91, 7.49, 42.22], [-3.72, 8.06, 40.65], [-3.75, 2.7, 40.65], [-4.57, 3.28, 39.09], [-2.91, 7.49, 39.09], [-3.72, 8.06, 37.52], [-3.75, 2.7, 37.52], [-4.56, 3.28, 35.97], [-2.9, 7.49, 35.96], [-3.74, 8.08, 34.44], [-3.71, 2.68, 34.43], [-4.55, 3.26, 32.93], [-2.87, 7.5, 32.93], [-3.49, 8.12, 31.36], [-0.44, 7.43, 31.34], [0.33, 3.4, 48.27], [-1.23, 2.72, 48.54], [-2.03, 3.28, 46.96], [1.33, 2.7, 46.9], [0.5, 3.28, 45.33], [-1.22, 2.71, 45.35], [-2.03, 3.28, 43.78], [1.32, 2.7, 43.78], [0.5, 3.28, 42.22], [-1.22, 2.7, 42.22], [-2.03, 3.28, 40.65], [1.32, 2.7, 40.65], [0.5, 3.28, 39.09], [-1.22, 2.7, 39.09], [-2.03, 3.28, 37.52], [1.32, 2.7, 37.52], [0.51, 3.28, 35.96], [-1.21, 2.7, 35.97], [-1.99, 3.28, 34.41], [1.31, 2.71, 34.37], [0.56, 3.27, 32.76], [-1.18, 2.71, 32.81], [-2.14, 3.31, 31.39], [1.57, 2.67, 31.15], [-3.05, 5.79, 48.27], [-4.61, 5.11, 48.54], [-5.41, 5.67, 46.96], [-2.05, 5.09, 46.9], [-2.88, 5.67, 45.33], [-4.6, 5.1, 45.35], [-5.41, 5.67, 43.78], [-2.06, 5.09, 43.78], [-2.88, 5.67, 42.22], [-4.6, 5.1, 42.22], [-5.41, 5.67, 40.65], [-2.06, 5.1, 40.65], [-2.88, 5.67, 39.09], [-4.6, 5.1, 39.09], [-5.41, 5.67, 37.52], [-2.06, 5.1, 37.52], [-2.88, 5.67, 35.96], [-4.6, 5.1, 35.95], [-5.45, 5.68, 34.42], [-2.05, 5.09, 34.38], [-2.92, 5.69, 32.87], [-4.62, 5.09, 32.88], [-5.33, 5.64, 31.3], [-2.32, 5.15, 31.23]], "relaxed_positions_A": [[-1.69, 6.9, 7.99], [-3.38, 5.9, 7.46], [-3.38, 9.56, 9.29], [-5.07, 3.61, 9.31], [-1.69, 7.16, 11.01], [-3.38, 5.97, 10.99], [-3.38, 4.78, 12.68], [-1.69, 8.37, 12.68], [-1.69, 7.17, 14.37], [-3.38, 5.98, 14.37], [-3.38, 4.78, 16.06], [-5.07, 3.59, 16.06], [-1.69, 7.17, 17.75], [-3.38, 5.98, 17.75], [-3.38, 9.56, 19.44], [-5.07, 3.59, 19.44], [-1.69, 7.17, 21.13], [-3.38, 5.98, 21.13], [-3.38, 4.78, 22.82], [-5.07, 3.59, 22.82], [-1.69, 7.17, 24.52], [-3.38, 5.98, 24.52], [-3.34, 4.84, 26.26], [-5.03, 3.62, 26.23], [-1.62, 7.3, 27.97], [-3.29, 6.08, 28.02], [-3.03, 4.91, 29.7], [-4.72, 3.73, 29.86], [-5.07, 6.9, 7.99], [-0.0, 1.12, 7.46], [-0.0, 4.78, 9.29], [1.69, 3.61, 9.31], [-5.07, 7.16, 11.01], [0.0, 1.19, 10.99], [0.0, 0.0, 12.68], [1.69, 3.59, 12.68], [1.69, 2.39, 14.37], [0.0, 1.2, 14.37], [0.0, 0.0, 16.06], [1.69, 3.59, 16.06], [-5.07, 7.17, 17.75], [0.0, 1.2, 17.75], [0.0, 4.78, 19.44], [1.69, 3.59, 19.44], [1.69, 2.39, 21.13], [0.0, 1.2, 21.13], [0.0, 0.0, 22.82], [1.69, 3.59, 22.82], [-5.07, 7.17, 24.52], [0.0, 1.2, 24.52], [-3.38, 9.5, 26.21], [1.68, 3.55, 26.21], [-5.11, 7.08, 27.89], [-0.02, 1.06, 27.93], [2.81, 4.84, 29.75], [1.37, 3.54, 29.44], [-1.69, 2.12, 7.99], [-0.0, 5.9, 7.46], [-3.38, 4.78, 9.29], [-1.69, 3.61, 9.31], [-1.69, 2.38, 11.01], [0.0, 5.97, 10.99], [0.0, 4.78, 12.68], [-1.69, 3.59, 12.68], [-1.69, 2.39, 14.37], [0.0, 5.98, 14.37], [0.0, 4.78, 16.06], [-1.69, 3.59, 16.06], [-1.69, 2.39, 17.75], [0.0, 5.98, 17.75], [-3.38, 4.78, 19.44], [-1.69, 3.59, 19.44], [-1.69, 2.39, 21.13], [0.0, 5.98, 21.13], [0.0, 4.78, 22.82], [-1.69, 3.59, 22.82], [-1.69, 2.39, 24.52], [0.0, 5.98, 24.52], [-0.0, 4.78, 26.17], [-1.68, 3.59, 26.15], [-1.65, 2.3, 27.72], [-0.01, 6.02, 27.81], [-0.08, 4.85, 29.43], [-1.59, 3.55, 29.23], [-1.45, 1.05, 48.31], [0.37, 5.14, 48.58], [-0.42, 5.7, 47.0], [-0.45, 0.34, 46.95], [-1.28, 0.93, 45.37], [0.38, 5.13, 45.4], [-0.43, 5.7, 43.83], [-0.46, 0.35, 43.82], [-1.27, 0.93, 42.26], [0.39, 5.13, 42.26], [-0.43, 5.71, 40.69], [-0.46, 0.35, 40.69], [-1.27, 0.93, 39.13], [0.39, 5.13, 39.13], [-0.43, 5.71, 37.56], [-0.46, 0.35, 37.56], [-1.28, 0.93, 35.99], [0.38, 5.13, 35.99], [-0.42, 5.68, 34.4], [-0.5, 0.37, 34.4], [-1.31, 0.92, 32.79], [0.34, 5.12, 32.77], [-0.57, 5.67, 31.18], [-0.43, 0.38, 31.26], [-4.83, 3.44, 48.31], [-3.01, 7.53, 48.58], [-3.8, 8.09, 47.0], [-3.83, 2.73, 46.95], [-4.66, 3.32, 45.37], [-3.0, 7.52, 45.4], [-3.81, 8.09, 43.83], [-3.84, 2.74, 43.82], [-4.65, 3.32, 42.26], [-3.0, 7.52, 42.26], [-3.81, 8.1, 40.69], [-3.84, 2.74, 40.69], [-4.65, 3.32, 39.13], [-3.0, 7.52, 39.13], [-3.81, 8.1, 37.56], [-3.84, 2.74, 37.56], [-4.65, 3.31, 36.0], [-3.0, 7.52, 35.99], [-3.82, 8.12, 34.44], [-3.8, 2.72, 34.45], [-4.64, 3.31, 32.94], [-2.96, 7.53, 32.94], [-3.61, 8.09, 31.32], [-0.51, 7.49, 31.33], [0.24, 3.44, 48.31], [-1.32, 2.75, 48.58], [-2.11, 3.31, 47.0], [1.24, 2.73, 46.95], [0.41, 3.32, 45.37], [-1.31, 2.74, 45.4], [-2.12, 3.31, 43.83], [1.23, 2.74, 43.82], [0.42, 3.32, 42.26], [-1.3, 2.74, 42.26], [-2.12, 3.32, 40.69], [1.23, 2.74, 40.69], [0.42, 3.32, 39.13], [-1.3, 2.74, 39.13], [-2.12, 3.32, 37.56], [1.23, 2.74, 37.56], [0.42, 3.32, 35.99], [-1.29, 2.74, 36.0], [-2.09, 3.31, 34.44], [1.22, 2.75, 34.4], [0.45, 3.31, 32.78], [-1.28, 2.73, 32.86], [-2.19, 3.34, 31.41], [1.41, 2.69, 31.21], [-3.14, 5.83, 48.31], [-4.7, 5.14, 48.58], [-5.49, 5.7, 47.0], [-2.14, 5.12, 46.95], [-2.97, 5.71, 45.37], [-4.69, 5.13, 45.4], [-5.5, 5.7, 43.83], [-2.15, 5.13, 43.82], [-2.96, 5.71, 42.26], [-4.69, 5.13, 42.26], [-5.5, 5.71, 40.69], [-2.15, 5.13, 40.69], [-2.96, 5.71, 39.13], [-4.69, 5.13, 39.13], [-5.5, 5.71, 37.56], [-2.15, 5.13, 37.56], [-2.96, 5.71, 35.99], [-4.69, 5.13, 36.0], [-5.53, 5.72, 34.46], [-2.14, 5.12, 34.41], [-3.0, 5.72, 32.87], [-4.69, 5.13, 32.95], [-5.46, 5.65, 31.36], [-2.36, 5.17, 31.22]], "largest_force_eV_per_A": 0.079}, "notes_on_the_results": {"warnings": ["The slab of BAs carries a field, by which its levels are put 0.21 eV lower at the interface than in its middle. The values are less sure for that.", "The slab of SiC carries a field, by which its levels are put 0.25 eV lower at the interface than in its middle. The values are less sure for that.", "The joined cell has next to no gap in r²SCAN, so the offsets depend on how the states there are filled."]}, "run_times": ["structure search with the learned potential PET-MAD and D3 (180 atoms): 417 s on 16 vCPUs (Intel Xeon).", "r²SCAN+rVV10 potentials and edges of a bulk crystal in our DFT code, 2 runs (2 atoms): 4 to 6 s each on 16 vCPUs (AMD EPYC, Intel Xeon).", "HSE06 band edges of a bulk crystal in our DFT code, 2 runs (2 atoms): 8 s each on 16 vCPUs (Intel Xeon).", "r²SCAN+rVV10 relaxation of a slab in our DFT code, 3 runs (84 to 180 atoms): 56 to 783 s each on 16 vCPUs (AMD EPYC).", "r²SCAN+rVV10 single point of a slab in our DFT code, 3 runs (84 to 180 atoms): 33 to 253 s each on 16 vCPUs (AMD EPYC, Intel Xeon)."]}